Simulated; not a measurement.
{"material": "Fm-3m NdS(100) on P-4m2 HgCdTe₂(001) [zincblende (100)]", "family": "metals on semiconductors and insulators", "design": {"substrate": "HgCdTe2", "film": "NdS", "fit": 1}, "method": "One abrupt interface between two stoichiometric slabs in vacuum, at 0 K, with the film strained to the substrate. Indices are on the axes of each space group's standard setting. Each crystal was relaxed beforehand in r²SCAN+rVV10 in VASP. The learned potential PET-MAD ranked its faces and endings, and with D3 chose the arrangement, and but for magnetic metals and some other magnets set the film's thinning and inner displacements and each slab's far face, which DFT holds as they are. r²SCAN+rVV10 in our DFT code (PAW, 480 eV, dipole correction) relaxed up to 6 Å on each side of the interface, and the same atoms of each slab alone, for up to three pairs of endings. The values are those of the pair with the highest work of separation less the cost of its two cuts, which is the potential's less what the bare slabs gain in DFT. Band edges are those of the unstrained bulk crystals in HSE06, plus any spin–orbit shift from r²SCAN in VASP, lined up by the atoms' potentials in each slab's middle, and followed to the interface along any field there.", "check_against_measurements": {"summary": "The barriers were compared with published measurements on 249 pairs, whatever face was measured and with a pair's two barriers related by its measured gap, and were 0.45 eV off for electrons and 0.53 for holes (root mean square), with the largest misses on wide gaps. Their differences between two substrates under one metal beat predicting none, though for electrons only narrowly without the gaps of over 5 eV, but those between two metals on one substrate didn't: they were 0.44 eV off against 0.38, though 70% of those measured at 0.2 eV or more had the right sign. The works were compared with those of 62 pairs, mostly from liquid drops on ceramics or glass and then raised by 28% (the median by which the solid metals' calculated surface energies exceed their liquids' measured surface tensions), and were 0.76 J/m² too high on average, most of all on nitrides, SiC and diamond, and their differences were worse than predicting none (1.04 against 0.54 J/m²). The dipole is unchecked. Where two metals' barriers were calculated to differ by 0.65 eV or more, the measured difference was typically a third of that, so a ranking of metals is the calculation's, and may not hold in real contacts. The 25 electron barriers that were calculated at 0.6 eV or less, with 1.5 eV or more for holes, were 0.5 eV too low on average. About a fifth of the library was added after this comparison: most of its magnets, ordered alloys and semimetals, every crystal of over 24 atoms, and those with Pr, Nd or a noble gas. Eleven electron barriers with those metals, seven of them Cr's, were then 0.77 eV off, or 0.43 without Cr on BN, which was 2.2 eV too low. Three more were stopped unfinished.", "properties": {"electron barrier": {"bar": "missed, with an error in a change of substrate of 0.63 eV, against a bar of 0.40 and 1.31 for predicting no change", "least_change_taken_as_resolved": "0.65 eV"}, "hole barrier": {"bar": "missed, with an error in a change of substrate of 0.80 eV, against a bar of 0.40 and 1.71 for predicting no change", "least_change_taken_as_resolved": "0.8 eV"}}, "failed": {"a barrier's change between two metals on one substrate": "an error of 0.44 eV, against a bar of 0.40 and 0.38 for predicting no change", "work of separation": "an error in a change of 1.04 J/m², against a bar of 0.45 and 0.54 for predicting no change"}}, "warnings": ["Spin–orbit coupling may close or invert HgCdTe₂'s gap, which these edges don't allow for, so they may be out by a few tenths of an eV.", "Under this face, HgCdTe₂'s ordered cell has planes with unlike shares of Hg and Cd, where a random alloy's are alike. So its bare levels and the values belong to this ordering and ending, and needn't be the alloy's.", "The 4f electrons of Nd are held in the core, as for a trivalent atom, by pslibrary's PAW files with an added f projector that was set by agreement with VASP.", "HgCdTe₂ is a small ordered cell, which stands for a crystal whose mixed atoms are usually disordered. Its gap and band edges may differ from a random one's by a few tenths of an eV.", "Nothing tests how far the two crystals would react in time, or whether this interface could be grown. Other faces, endings or oxygen contents can give very different values."], "caution": "Some of these results are doubtful; see the notes after them.", "substrate": {"formula": "HgCdTe2", "space_group": "P-4m2", "lattice_lengths_A": [4.609, 4.609, 6.555], "face": "(001)", "cells_in_the_ending": 2, "outer_planes_before_relaxing": "Hg, Te₂ at 1.6 Å", "on_the_relaxed_bare_face": "each element's outermost atom lies at a depth of 0.0 Å for Hg, 0.1 Å for Te and 1.8 Å for Cd", "hse06_gap_eV": 0.43, "r2scan_rvv10_gap_without_spin_orbit_coupling_eV": 0.29, "spin_orbit_coupling_included": true, "bare_ionisation_energy_eV": 5.04, "bare_electron_affinity_eV": 4.6}, "film": {"formula": "NdS", "space_group": "Fm-3m", "lattice_lengths_A": [5.735, 5.735, 5.735], "face": "(100)", "cells_in_the_ending": 1, "outer_planes_before_relaxing": "NdS, NdS at 2.9 Å", "on_the_relaxed_bare_face": "each element's outermost atom lies at a depth of 0.0 Å for S and 0.3 Å for Nd", "note": "The lattice lengths are the unstrained crystal's, and the bare levels the strained film's.", "bare_work_function_eV": 2.29}, "fit": "5 cells of NdS(100) on 4 of HgCdTe₂(001), with [031] along [010], in 85.0 Å² and 114 atoms; the film is strained by +1.7% and +1.7% in the plane and −0.2% along its normal", "values": {"electron_barrier_eV": -0.43, "hole_barrier_eV": 0.86, "work_of_separation_J_per_m2": 0.89, "shortest_distance_across_A": 3.1, "interface_dipole_eV": -1.88}, "standard_errors": {"electron_barrier_eV": 0.43, "hole_barrier_eV": 0.43, "interface_dipole_eV": 0.43}, "definitions": {"electron_barrier_eV": "The substrate's conduction edge less the Fermi level.", "hole_barrier_eV": "The Fermi level less the substrate's valence edge.", "work_of_separation_J_per_m2": "The energy to part the interface into two relaxed slabs, with the film still strained.", "shortest_distance_across_A": "The shortest distance between an atom of the substrate and one of the film.", "interface_dipole_eV": "How far joining raises the film's levels against the substrate's, from where a common vacuum level puts them.", "standard_errors": "Rough allowances for tied endings, a field in a slab, charge in r²SCAN's bands or a semimetal's gap on the k-mesh. They aren't statistical, and leave out the method's own error."}, "search": ["the learned potential PET-MAD, with D3's dispersion, relaxed 32 placings, and has a work of separation of 1.04 J/m² for this one", "HgCdTe₂(001) is made neutral by a partly filled outer plane, and ends, before relaxing and in 2 cells of its face, in Hg, Te₂ at 1.6 Å", "NdS ends, before relaxing and in one cell of its face, in NdS, NdS at 2.9 Å", "HgCdTe₂'s indices are on its ordered cell's axes, and its (001) is the (100) face of its parent zincblende", "the potential has no spin, and was given La in place of Nd"], "other_endings": [], "bonding": "shortest distance across 3.10 Å (Nd–Hg, the film's atom first); contacts within 1.17 times their covalent radii and 0.7 Å of both atoms' shortest: Nd–Hg 4.7 per nm² at 3.10–3.31 Å, Nd–Te 9.4 per nm² at 3.27–3.83 Å", "structure": {"cell_A": [[0.0, 9.218, 0.0], [-9.218, 0.0, 0.0], [0.0, 0.0, 51.2]], "symbols": "Hg Te Te Cd Cd Te Te Hg Hg Te Te Cd Cd Te Te Hg Hg Te Te Cd Cd Te Te Hg Hg Te Te Cd Cd Te Te Hg Hg Te Te Cd Cd Te Te Hg Hg Te Te Cd Cd Te Te Hg Hg Te Te Cd Cd Te Te Hg Hg Te Te Cd Cd Te Te Hg Nd S Nd S Nd S Nd S Nd S Nd S Nd S Nd S Nd S Nd S Nd S Nd S Nd S Nd S Nd S Nd S Nd S Nd S Nd S Nd S Nd S Nd S Nd S Nd S Nd S", "substrate_atoms": 64, "positions_from_the_learned_potential_A": [[-9.22, 0.0, 6.5], [-9.22, 6.58, 6.61], [-0.0, 2.63, 6.62], [-6.91, 2.3, 8.31], [-6.92, 6.9, 8.31], [-6.9, 4.6, 9.95], [-2.32, 4.6, 9.95], [0.0, 0.0, 11.59], [0.0, 4.61, 11.59], [-0.0, 6.91, 13.24], [0.0, 2.3, 13.24], [-6.91, 2.3, 14.87], [-6.91, 6.91, 14.87], [-6.91, 4.61, 16.5], [-2.3, 4.61, 16.5], [0.0, 0.0, 18.15], [0.0, 4.61, 18.15], [-0.0, 6.91, 19.79], [0.0, 2.3, 19.79], [-6.91, 2.3, 21.43], [-6.91, 6.91, 21.43], [-6.91, 4.61, 23.06], [-2.3, 4.61, 23.06], [0.0, 0.0, 24.7], [0.0, 4.61, 24.7], [-0.06, 6.9, 26.4], [-0.02, 2.31, 26.34], [-6.88, 2.12, 27.78], [-6.93, 6.69, 27.95], [-7.05, 4.23, 29.65], [-2.71, 4.87, 29.79], [-9.13, 6.68, 30.2], [-4.61, 4.61, 6.5], [-4.61, 1.98, 6.61], [-4.61, 7.24, 6.62], [-2.3, 6.91, 8.31], [-2.31, 2.3, 8.31], [-2.29, 9.21, 9.95], [-6.93, 9.21, 9.95], [-4.61, 4.61, 11.59], [-4.61, 0.0, 11.59], [-4.61, 2.3, 13.24], [-4.61, 6.91, 13.24], [-2.3, 6.91, 14.87], [-2.3, 2.3, 14.87], [-2.3, 0.0, 16.5], [-6.91, 0.0, 16.5], [-4.61, 4.61, 18.15], [-4.61, 0.0, 18.15], [-4.61, 2.3, 19.79], [-4.61, 6.91, 19.79], [-2.3, 6.91, 21.43], [-2.3, 2.3, 21.43], [-2.3, 0.0, 23.06], [-6.91, 0.0, 23.06], [-4.61, 4.61, 24.7], [-4.61, 0.0, 24.7], [-4.49, 2.3, 26.37], [-4.62, 6.92, 26.4], [-2.35, 7.13, 28.06], [-2.21, 2.63, 28.07], [-1.81, 0.31, 29.69], [-6.86, 9.06, 29.66], [-4.58, 1.9, 30.09], [-1.54, 5.85, 44.45], [-8.0, 4.93, 44.7], [-7.99, 4.93, 41.65], [-1.54, 5.85, 41.63], [-1.54, 5.85, 38.71], [-8.0, 4.93, 38.71], [-7.99, 4.91, 35.79], [-7.08, 7.7, 35.65], [-1.55, 5.81, 32.67], [-8.02, 4.8, 32.97], [-7.07, 7.69, 44.45], [-4.31, 6.77, 44.7], [-4.31, 6.77, 41.65], [-7.08, 7.7, 41.63], [-7.08, 7.69, 38.71], [-4.31, 6.77, 38.71], [-4.32, 6.77, 35.77], [-3.4, 0.32, 35.65], [-7.14, 7.68, 32.55], [-4.35, 6.81, 32.82], [-8.92, 2.16, 44.45], [-6.15, 1.24, 44.7], [-6.15, 1.24, 41.65], [-8.92, 2.17, 41.63], [-8.92, 2.16, 38.71], [-6.15, 1.24, 38.71], [-6.17, 1.26, 35.78], [-5.22, 4.01, 35.63], [-8.86, 2.08, 31.65], [-6.29, 1.31, 32.95], [-5.23, 4.01, 44.45], [-2.46, 3.09, 44.7], [-2.46, 3.09, 41.65], [-5.23, 4.01, 41.63], [-5.23, 4.01, 38.71], [-2.47, 3.08, 38.71], [-2.45, 3.07, 35.77], [-1.55, 5.85, 35.69], [-5.16, 4.03, 32.3], [-2.31, 2.99, 32.91], [-3.39, 0.32, 44.45], [-0.62, 8.62, 44.7], [-0.62, 8.62, 41.65], [-3.39, 0.32, 41.63], [-3.39, 0.32, 38.71], [-0.62, 8.61, 38.71], [-0.62, 8.63, 35.8], [-8.92, 2.16, 35.76], [-3.4, 0.34, 32.54], [-0.59, 8.71, 32.98]], "relaxed_positions_A": [[-9.22, 0.0, 6.5], [-9.22, 6.58, 6.61], [-0.0, 2.63, 6.62], [-6.91, 2.3, 8.31], [-6.92, 6.9, 8.31], [-6.9, 4.6, 9.95], [-2.32, 4.6, 9.95], [0.0, 0.0, 11.59], [0.0, 4.61, 11.59], [0.0, 6.91, 13.24], [0.0, 2.3, 13.24], [-6.91, 2.3, 14.87], [-6.91, 6.91, 14.87], [-6.91, 4.61, 16.5], [-2.3, 4.61, 16.5], [0.0, 0.0, 18.15], [0.0, 4.61, 18.15], [0.0, 6.91, 19.79], [0.0, 2.3, 19.79], [-6.91, 2.3, 21.43], [-6.91, 6.91, 21.43], [-6.91, 4.61, 23.06], [-2.3, 4.61, 23.06], [0.0, 0.0, 24.7], [0.0, 4.61, 24.7], [-0.05, 6.9, 26.4], [-0.03, 2.31, 26.32], [-6.88, 2.03, 27.8], [-6.9, 6.6, 27.99], [-7.11, 4.13, 29.65], [-2.8, 4.93, 29.78], [-9.12, 6.75, 30.19], [-4.61, 4.61, 6.5], [-4.61, 1.98, 6.61], [-4.61, 7.24, 6.62], [-2.3, 6.91, 8.31], [-2.31, 2.3, 8.31], [-2.29, 9.21, 9.95], [-6.93, 9.21, 9.95], [-4.61, 4.61, 11.59], [-4.61, 0.0, 11.59], [-4.61, 2.3, 13.24], [-4.61, 6.91, 13.24], [-2.3, 6.91, 14.87], [-2.3, 2.3, 14.87], [-2.3, 0.0, 16.5], [-6.91, 0.0, 16.5], [-4.61, 4.61, 18.15], [-4.61, 0.0, 18.15], [-4.61, 2.3, 19.79], [-4.61, 6.91, 19.79], [-2.3, 6.91, 21.43], [-2.3, 2.3, 21.43], [-2.3, 0.0, 23.06], [-6.91, 0.0, 23.06], [-4.61, 4.61, 24.7], [-4.61, 0.0, 24.7], [-4.48, 2.3, 26.36], [-4.61, 6.92, 26.37], [-2.36, 7.19, 28.1], [-2.2, 2.7, 28.11], [-1.82, 0.37, 29.7], [-6.78, 8.96, 29.64], [-4.58, 1.93, 30.13], [-1.54, 5.87, 44.22], [-7.99, 4.95, 44.47], [-7.99, 4.95, 41.43], [-1.54, 5.87, 41.41], [-1.54, 5.86, 38.48], [-7.99, 4.94, 38.48], [-8.0, 4.95, 35.64], [-7.07, 7.71, 35.57], [-1.54, 5.84, 32.67], [-8.0, 4.83, 32.88], [-7.07, 7.71, 44.22], [-4.3, 6.79, 44.47], [-4.3, 6.79, 41.43], [-7.07, 7.71, 41.41], [-7.07, 7.71, 38.48], [-4.31, 6.79, 38.48], [-4.3, 6.8, 35.59], [-3.39, 0.34, 35.55], [-7.12, 7.72, 32.65], [-4.34, 6.82, 32.71], [-8.91, 2.18, 44.22], [-6.15, 1.26, 44.47], [-6.15, 1.26, 41.43], [-8.92, 2.18, 41.41], [-8.92, 2.18, 38.48], [-6.15, 1.25, 38.48], [-6.15, 1.26, 35.64], [-5.22, 4.03, 35.5], [-8.87, 2.11, 31.81], [-6.29, 1.32, 32.87], [-5.23, 4.02, 44.22], [-2.46, 3.1, 44.47], [-2.46, 3.1, 41.43], [-5.23, 4.03, 41.41], [-5.23, 4.02, 38.48], [-2.46, 3.1, 38.48], [-2.45, 3.09, 35.62], [-1.55, 5.86, 35.58], [-5.17, 4.03, 32.32], [-2.3, 3.04, 32.82], [-3.38, 0.34, 44.22], [-0.62, 8.63, 44.47], [-0.62, 8.63, 41.43], [-3.39, 0.34, 41.41], [-3.38, 0.33, 38.48], [-0.62, 8.63, 38.48], [-0.63, 8.62, 35.65], [-8.92, 2.17, 35.61], [-3.37, 0.37, 32.61], [-0.6, 8.73, 32.87]], "largest_force_eV_per_A": 0.056}, "notes_on_the_results": {"known_limit": "Against measurements of liquid metals on crystals with a gap, this method's works of separation did worse than predicting no change. They are those of ideal, clean faces, and can be many times the measured ones, above all on diamond, SiC and nitrides. ", "warnings": ["HgCdTe₂'s bare levels, and so the dipole, are those of its partly filled plane, and may be far from a real surface's. So may the line-up, where the crystals hardly bond.", "The Fermi level has reached r²SCAN's own conduction band, whose carriers hold it back, so the barriers are less sure. The edges are read just behind the relaxed atoms.", "A negative barrier's size isn't reliable, since the edges were corrected after the charge had settled, and the k-mesh misses the band's extremum. It means that there is little or no barrier, and that the other is about the gap.", "The joined cell has rearranged, moving an atom of Hg in HgCdTe₂ by 2.4 Å, and another search could end elsewhere.", "Alone, the slab of HgCdTe₂ has rearranged, moving an atom of Hg by 1.5 Å. Its bare levels are that slab's, and the work is measured against it."]}, "run_times": ["structure search with the learned potential PET-MAD and D3 (114 atoms): 174 s on 16 vCPUs (AMD EPYC).", "r²SCAN+rVV10 potentials and edges of a bulk crystal in our DFT code (4 atoms): 4 s on 16 vCPUs (AMD EPYC).", "HSE06 band edges of a bulk crystal in our DFT code (4 atoms): 8 s on 16 vCPUs (AMD EPYC).", "r²SCAN+rVV10 relaxation of a slab in our DFT code, 3 runs (50 to 114 atoms): 69 to 350 s each on 16 vCPUs (Intel Xeon).", "r²SCAN+rVV10 single point of a slab in our DFT code, 3 runs (50 to 114 atoms): 154 to 588 s each on 16 vCPUs (Intel Xeon)."]}